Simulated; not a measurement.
{"formula": "Ra3Mg2As4", "space_group": "C2/m", "property": "band gap", "method": {"name": "HSE06, without phonons or spin–orbit coupling, but for the values that name the coupling", "program": "dft", "known_error": "In our tests on 27 semiconductors to which it gave under 1 eV, HSE06 missed the measured gap by 0.2 eV on average."}, "notes": ["HSE06's band edges were sought on its k-mesh, at points where the ground state's bands lie at or near their edges, and where its own levels pointed to a narrower gap. So a place that symmetry doesn't fix is usually taken from those bands, and is only rough.", "The change that spin–orbit coupling makes to the gap is from HSE06 made self-consistent with it.", "Coordinates of k are in the reciprocal axes of the conventional cell.", "The remaining notes are on the crystal's structure and ground state.", "Nearly all the compounds of Ra from which the hull is built are copies of like elements' compounds, so a missing competing phase is likelier than usual."], "caution": "Some of these results are doubtful; see the notes after them.", "values": {"band_gap_eV": 0.2, "gap_type": "indirect", "valence_top_at": "zone-boundary point k = (1, 0, −0.5)", "conduction_bottom_at": "zone-boundary point k = (0, 0, 0.5)", "least_direct_gap_eV": 0.3, "least_direct_gap_at": "near k = (0.36, 0, −0.48)", "band_gap_with_spin_orbit_eV": 0.18, "least_direct_gap_with_spin_orbit_eV": 0.27}, "structure": {"cell": {"a": 17.557, "b": 4.641, "c": 7.466, "beta": 112.66}, "sites": [["Ra", "2a", 0, 0, 0], ["Ra", "4i", 0.1405, 0, 0.5624], ["Mg", "4i", 0.323, 0, 0.0276], ["As", "4i", 0.2067, 0, 0.1733], ["As", "4i", 0.4851, 0, 0.3215]], "relaxed_in": "r²SCAN+rVV10", "starting_structure": "a guess, made by putting other elements into another crystal's structure, with its cell estimated from like compounds, by learned potentials and a fit to DFT's volumes"}, "ground_state": {"method": "r²SCAN+rVV10", "program": "dft", "energy_above_hull_meV_per_atom": 4, "band_gap_eV": 0.0, "band_gap_with_spin_orbit_eV": 0.0, "magnetic_order": "none"}, "notes_on_the_results": {"notes": ["In so narrow a gap the coupling may have inverted the bands, which this calculation doesn't check.", "The remaining notes are on the crystal's structure and ground state.", "The ground state's bands, in r²SCAN+rVV10, touch or overlap only slightly, and that functional can close a real gap."]}, "run_times": {"this_property": ["HSE06 single point with band energies, 9 runs (9 atoms): from 21 s (36 k-points, bands at 10 k-points) to 49 s (72 k-points, bands at 3 k-points) on 32 vCPUs (Intel Xeon), summing to 5.2 min.", "HSE06 single point with band energies, 5 runs (9 atoms, 16 k-points): from 12 s (bands at 2 k-points) to 38 s (bands at 11 k-points) on 16 vCPUs, summing to 2.4 min.", "HSE06+SOC single point with band energies, 3 runs (9 atoms, 36 k-points): from 1.8 h (bands at 3 k-points) to 2.1 h (bands at 11 k-points) on 32 vCPUs (Intel Xeon), summing to 5.9 h.", "Together these used 192 vCPU-hours."]}}